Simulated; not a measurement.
{"property": "nucleation of a metal on a surface: a small cluster", "metal": "Rh", "atoms": 2, "substrate": "bare GaAs(110)", "series": ["Rh clusters on bare GaAs(110), by the number of atoms", "Clusters of 2 atoms on bare GaAs(110), by the metal", "Clusters of 2 Rh atoms, by the substrate"], "slab": "The slab was cut from the bulk crystal, with 5 atomic layers and a bare, relaxed back. The lowest 2 are held. Its cell has 60 atoms.", "method": "Plane-wave PAW DFT, with a dipole correction, a 2×2 k-mesh shifted off Γ and 0.03 eV of Gaussian smearing, from which the energies are extrapolated to none. r²SCAN+rVV10 (cutoff 450 eV) chose the structures. PBEsol (420 eV) and rev-vdW-DF2 (420 eV) relaxed those again wherever they give a value, with no wider search. All are on r²SCAN+rVV10's lattice. HSE06+D3(BJ) (420 eV) gives single points on r²SCAN+rVV10's structures. In the DFT code each final energy had a search for lower electronic states with collinear spins, which doesn't try every magnetic order. There is no spin–orbit, zero-point or thermal term, and no vibrations were calculated. The free atom is in each method's lowest state, which needn't be the real atom's.", "search": "The learned potentials PET-MAD-S v1.6.0 and PET-OMat-S v1.0.0 (with D3) and a third one relaxed 430 random, grown and altered starts, and any that split or came within 4.3 Å of its periodic image was dropped. r²SCAN+rVV10 at 450 eV on a 1×1 k-mesh shifted off Γ began to relax 8 of their low structures, and went on with 2, of which 2 had the full settings. A potential also chose some of the relaxations' steps, but every structure here ends on DFT's own forces (at most 0.06 eV/Å, or 0.08 in the other relaxed methods).", "definitions": "On the learned potentials most of this metal's clusters break bonds of this surface, so flat and heaped ones aren't compared. The energies are of the lowest structure that was met by relaxing clusters onto the surface, and include any reaction, so the binding against free atoms is only a lower bound. A positive binding is a gain.", "known_errors": "This method missed our own marks against measurements. In r²SCAN+rVV10, dimers' binding on metals had a median error of 47% (0.09 eV; always guessing the measured median gives 34%), too strong in 6 of 14, with the right sign in 10 of 11 changes over 0.1 eV. Lone atoms' binding, nearly all on metals, had a median error of 26% (0.53 eV; always guessing the measured median gives 15%), too strong in 21 of 26, with the right sign in 48 of 62 changes over 0.1 eV. Whether the flat cluster of six is the lower gave the observed wetting in 50 of 59 pairs, and wrongly said 'wets' in 9 and 'does not wet' in 0, while guessing that metals alone are wetted gets 50. No nitride, silica or passivated face was among these. A search of twice the effort from another seed, on 5 random pairs of this sort, ended over 0.1 eV lower for 3 of 10 structures and as much higher for 1 (by at most 0.6 eV, or 4% of that one's binding against free atoms).", "doubts": ["Some of these results are doubtful; see the notes after them."], "energies_eV": {"binding per atom, against lone adatoms": {"r²SCAN+rVV10": 0.18, "PBEsol": 0.23, "rev-vdW-DF2": 0.25, "HSE06+D3(BJ)": 0.09}, "energy per atom over the bulk metal": {"r²SCAN+rVV10": 1.1, "PBEsol": 0.91, "rev-vdW-DF2": 1.04}, "binding per atom, against free atoms": {"r²SCAN+rVV10": 4.68, "PBEsol": 5.77, "rev-vdW-DF2": 5.07, "HSE06+D3(BJ)": 4.27}}, "agreement_on_the_sign": {"binding per atom, against lone adatoms": "all 4 methods agree"}, "structures_in_r²SCAN+rVV10": {"surface_cell_ang": [[11.98, 0.0], [0.0, 11.3]], "lowest": {"shape": "a line", "raised_atoms": 0, "distances_between_neighbours_ang": [2.75], "each_atom's_nearest_in_the_slab_ang": ["As 2.43, Ga 2.45, Ga 2.51, As 2.63, Ga 2.69", "As 2.36, Ga 2.40, Ga 2.41, Ga 2.55, As 2.56, As 2.60"], "heights_over_the_clean_slab's_highest_atom_but_H_ang": [-0.56, -0.86], "largest_move_of_a_slab_atom_but_H_ang": 0.57, "bader_charge_e": -0.71, "atoms'_Hirshfeld_moments_muB": [0.0, 0.0], "moment_of_the_cell_muB": 0.0, "highest_filled_and_lowest_empty_level_on_the_mesh_from_the_vacuum_eV": [-5.08, -4.34], "binding_within_the_cluster_lifted_off_and_frozen_eV": 1.78, "binding_of_that_frozen_cluster_to_the_slab_eV": 7.59, "distance_to_its_periodic_image_ang": 9.4, "atoms_from_its_middle_ang": ["Rh 0.89 1.03 0.15", "Rh -0.89 -1.03 -0.15"], "nearest_slab_atoms_ang": ["As -0.99 0.97 -1.38", "Ga 1.14 -1.13 -1.43", "Ga -2.94 -1.14 -1.42", "Ga -1.06 2.46 0.55", "Ga 3.09 2.23 0.10", "Ga -0.92 -3.57 0.14", "As 1.00 -2.30 1.01", "As -2.88 -2.32 0.93", "As 1.15 3.57 0.79", "As 3.07 0.40 -1.55"]}}, "states_in_HSE06+D3(BJ)": {"lowest": {"moment_of_the_cell_muB": 0.0, "highest_filled_and_lowest_empty_level_on_the_mesh_from_the_vacuum_eV": [-5.27, -4.07]}, "clean slab": {"band_edges_from_the_vacuum_on_a_2x2_mesh_through_Gamma_eV": [-5.33, -4.0]}}, "lone_adatom": {"binding_against_the_free_atom_eV": {"r²SCAN+rVV10": 4.51, "PBEsol": 5.54, "rev-vdW-DF2": 4.83, "HSE06+D3(BJ)": 4.18}, "in_r²SCAN+rVV10": {"each_atom's_nearest_in_the_slab_ang": ["Ga 2.47, Ga 2.49, Ga 2.55, As 2.69, As 2.70, As 2.70"], "heights_over_the_clean_slab's_highest_atom_but_H_ang": [-0.51], "largest_move_of_a_slab_atom_but_H_ang": 0.3, "bader_charge_e": -0.24, "atoms'_Hirshfeld_moments_muB": [0.6], "moment_of_the_cell_muB": 1.0, "highest_filled_and_lowest_empty_level_on_the_mesh_from_the_vacuum_eV": [-5.08, -4.43]}}, "free_atom's_unpaired_electrons": {"r²SCAN+rVV10": 3.0, "PBEsol": 3.0, "rev-vdW-DF2": 3.0, "HSE06+D3(BJ)": 3.0}, "bulk_metal_cohesive_energy_eV": {"r²SCAN+rVV10": 5.79, "PBEsol": 6.68, "rev-vdW-DF2": 6.11}, "clean_slab_in_r²SCAN+rVV10": {"band_edges_from_the_vacuum_on_a_2x2_mesh_through_Gamma_eV": [-5.17, -4.16]}, "notes_on_the_results": {"doubts": ["An atom of the lowest cluster lies 0.9 Å below the slab's highest atom but H, and so in the surface or a hollow of it.", "On the learned potentials, bonds of the slab parted under 68% of the clusters of four that were let down on it. Such structures are many, so a lower one may well have been missed, for the lone adatom too."]}, "run_times": ["relaxations with a learned potential, and not DFT, 3 runs (61 to 62 atoms): 5 to 18 s each on one shared H100.", "search for a cluster's structures on the learned potential PET-MAD-S v1.6.0, 2 runs (61 to 62 atoms): 348 to 522 s each on 8 vCPUs (AMD EPYC).", "search for a cluster's structures on the learned potential PET-OMat-S v1.0.0, 2 runs (61 to 62 atoms): 201 to 539 s each on 8 vCPUs (AMD EPYC).", "r²SCAN+rVV10 points of a first look at a cluster, in the DFT code, 8 runs (61 to 62 atoms): 139 to 509 s each on 8 vCPUs (AMD EPYC, Intel Xeon).", "r²SCAN+rVV10 points of a first look at a cluster (first steps chosen on PET-MAD-S v1.6.0, corrected to them), in the DFT code, 3 runs (61 to 62 atoms): 129 to 582 s each on 8 vCPUs (AMD EPYC, Intel Xeon).", "r²SCAN+rVV10 points of a first look at a cluster (first steps chosen on PET-OMat-S v1.0.0, corrected to them), in the DFT code, 4 runs (61 to 62 atoms): 127 to 344 s each on 8 vCPUs (AMD EPYC, Intel Xeon).", "r²SCAN+rVV10 points that relax a cluster, in the DFT code, 2 runs (62 atoms): 40 to 68 s each on 8 vCPUs (AMD EPYC, Intel Xeon).", "r²SCAN+rVV10 points that relax a cluster, with the search for lower states, in the DFT code, 2 runs (62 atoms): 711 to 968 s each on 16 vCPUs (Intel Xeon).", "PBEsol points that relax a cluster, with the search for lower states, in the DFT code (62 atoms): 127 s on 16 vCPUs (AMD EPYC).", "rev-vdW-DF2 points that relax a cluster, with the search for lower states, in the DFT code (62 atoms): 318 s on 16 vCPUs (Intel Xeon).", "HSE06+D3(BJ) single point of a cluster on its slab, with the search for lower states, in the DFT code, 2 runs (61 to 62 atoms): 36 to 49 s each on one H200.", "r²SCAN+rVV10 single points of a cluster lifted off its slab, with the search for lower states, in the DFT code (2 atoms): 337 s on 8 vCPUs (Intel Xeon).", "r²SCAN+rVV10 relaxation of a clean slab (60 atoms): 111 s on 16 vCPUs (AMD EPYC).", "test of whether clusters break a slab's bonds, on the learned potential PET-MAD-S v1.6.0 (64 atoms): 182 s on 4 vCPUs (AMD EPYC).", "test of whether clusters break a slab's bonds, on the learned potential PET-OMat-S v1.0.0 (64 atoms): 133 s on 4 vCPUs (AMD EPYC).", "drawing of a cluster's random starts, 5 runs (61 to 63 atoms): 2 s each on 4 vCPUs (AMD EPYC).", "r²SCAN+rVV10 points that relax a cluster (first steps chosen on PET-MAD-S v1.6.0, corrected to them), in the DFT code (61 atoms): 106 s on 8 vCPUs (Intel Xeon).", "r²SCAN+rVV10 points that relax a cluster (first steps chosen on PET-OMat-S v1.0.0, corrected to them), in the DFT code (61 atoms): 289 s on 8 vCPUs (Intel Xeon).", "r²SCAN+rVV10 points that relax a cluster, with the search for lower states (first steps chosen on PET-MAD-S v1.6.0, corrected to them), in the DFT code (61 atoms): 216 s on 16 vCPUs (AMD EPYC).", "PBEsol relaxation of a clean slab, 2 runs (60 atoms): 14 to 120 s each on 16 vCPUs (AMD EPYC).", "PBEsol points that relax a cluster, with the search for lower states (first steps chosen on PET-MAD-S v1.6.0, corrected to them), in the DFT code (61 atoms): 110 s on 16 vCPUs (AMD EPYC).", "rev-vdW-DF2 relaxation of a clean slab, 2 runs (60 atoms): 21 to 249 s each on 16 vCPUs (AMD EPYC, Intel Xeon).", "rev-vdW-DF2 points that relax a cluster, with the search for lower states (first steps chosen on PET-MAD-S v1.6.0, corrected to them), in the DFT code (61 atoms): 171 s on 16 vCPUs (AMD EPYC).", "r²SCAN+rVV10 single point of a clean slab, with the search for lower states, in the DFT code (60 atoms): 86 s on 16 vCPUs (AMD EPYC).", "r²SCAN+rVV10 states of a free atom in the DFT code (1 atoms): 35 s on 8 vCPUs (AMD EPYC).", "r²SCAN+rVV10 relaxation of a bulk metal in the DFT code (1 atoms): 9 s on 8 vCPUs (AMD EPYC).", "r²SCAN+rVV10 single point of a clean slab, for its band edges, in the DFT code (60 atoms): 9 s on one H200.", "PBEsol single point of a clean slab, with the search for lower states, in the DFT code (60 atoms): 54 s on 16 vCPUs (AMD EPYC).", "PBEsol states of a free atom in the DFT code (1 atoms): 15 s on 8 vCPUs (AMD EPYC).", "PBEsol relaxation of a bulk metal in the DFT code (1 atoms): 8 s on 8 vCPUs (AMD EPYC).", "rev-vdW-DF2 single point of a clean slab, with the search for lower states, in the DFT code (60 atoms): 70 s on 16 vCPUs (AMD EPYC).", "rev-vdW-DF2 states of a free atom in the DFT code (1 atoms): 26 s on 8 vCPUs (AMD EPYC).", "rev-vdW-DF2 relaxation of a bulk metal in the DFT code (1 atoms): 8 s on 8 vCPUs (AMD EPYC).", "HSE06+D3(BJ) single point of a clean slab, with the search for lower states, in the DFT code (60 atoms): 43 s on one H200.", "HSE06+D3(BJ) states of a free atom in the DFT code (1 atoms): 34 s on 8 vCPUs (AMD EPYC).", "HSE06+D3(BJ) single point of a clean slab, for its band edges, in the DFT code (60 atoms): 15 s on one H200."]}